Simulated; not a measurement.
{"material": "P6₃/mmc WSe₂(0001) on Immm Li₂PdO₂(011)", "family": "junctions of semiconductors and insulators", "design": {"substrate": "Li2PdO2", "film": "WSe2", "fit": 1}, "method": "One abrupt interface between two stoichiometric slabs in vacuum, at 0 K, with the film strained to the substrate. Indices are on the axes of each space group's standard setting. Each crystal was relaxed beforehand in r²SCAN+rVV10 in VASP. The learned potential PET-MAD ranked its faces and endings, and with D3 chose the arrangement, and but for magnetic metals and some other magnets set the film's thinning and inner displacements and each slab's far face, which DFT holds as they are. r²SCAN+rVV10 in our DFT code (PAW, 480 eV, dipole correction) relaxed up to 6 Å on each side of the interface, and the same atoms of each slab alone, for up to three pairs of endings. The values are those of the pair with the highest work of separation less the cost of its two cuts, which is the potential's less what the bare slabs gain in DFT. Band edges are those of the unstrained bulk crystals in HSE06, plus any spin–orbit shift from r²SCAN in VASP, lined up by the atoms' potentials in each slab's middle, and followed to the interface along any field there.", "check_against_measurements": {"summary": "The valence offsets were compared with published measurements on 103 pairs, whatever face was measured, and the conduction offsets on 40, many of them derived from measured gaps. They were 0.91 and 0.93 eV off (root mean square). Half of the valence offsets were within 0.38 eV, but 19 missed by over 1 eV, and the worst by 3.9 eV. Sorted afterwards, those with a face that is said to be made neutral by a partly filled plane, or with a warning of a field, did no better than predicting no change, and those with a gap of over 6 eV were about 1.2 eV off. The work and the dipole are unchecked. About a fifth of the library was added after this comparison: most of its magnets, ordered alloys and semimetals, every crystal of over 24 atoms, and those with Pr, Nd or a noble gas.", "properties": {"valence offset": {"bar": "missed, with a mean error in a change of 0.92 eV, against a bar of 0.35 and 1.76 for predicting no change", "least_change_taken_as_resolved": "0.95 eV"}, "conduction offset": {"bar": "missed, with a mean error in a change of 0.70 eV, against a bar of 0.35 and 1.42 for predicting no change", "least_change_taken_as_resolved": "0.95 eV"}}}, "known_limit": "Our DFT code often warns that a k-mesh, which is shifted off Γ, lacks the crystal's symmetry. For 107 bulk crystals with that warning, the HSE06 gaps were within 0.1 eV of VASP's. Its effect on the slabs is untested.", "warnings": ["Nothing tests how far the two crystals would react in time, or whether this interface could be grown. Other faces, endings or oxygen contents can give very different values."], "substrate": {"formula": "Li2PdO2", "space_group": "Immm", "lattice_lengths_A": [2.988, 3.732, 9.159], "face": "(011)", "cells_in_the_ending": 1, "outer_planes_before_relaxing": "Li, O at 0.5 Å, Pd at 1.0 Å, O at 1.6 Å", "on_the_relaxed_bare_face": "each element's outermost atom lies at a depth of 0.0 Å for Li, 0.4 Å for O and 0.9 Å for Pd", "hse06_gap_eV": 3.25, "r2scan_rvv10_gap_without_spin_orbit_coupling_eV": 1.61, "spin_orbit_coupling_included": true, "bare_ionisation_energy_eV": 4.94, "bare_electron_affinity_eV": 1.69}, "film": {"formula": "WSe2", "space_group": "P6_3/mmc", "lattice_lengths_A": [3.299, 3.299, 13.083], "face": "(0001)", "cells_in_the_ending": 1, "outer_planes_before_relaxing": "Se, W at 1.7 Å", "on_the_relaxed_bare_face": "each element's outermost atom lies at a depth of 0.0 Å for Se and 1.6 Å for W", "note": "The lattice lengths are the unstrained crystal's, and the bare levels the strained film's.", "hse06_gap_eV": 1.42, "r2scan_rvv10_gap_without_spin_orbit_coupling_eV": 1.12, "spin_orbit_coupling_included": true, "bare_ionisation_energy_eV": 5.22, "bare_electron_affinity_eV": 3.81}, "fit": "6 cells of WSe₂(0001) on 4 of Li₂PdO₂(011), with [1-210] along [31-1], in 59.1 Å² and 212 atoms; the film is strained by +4.4% and +0.1% in the plane and −0.7% along its normal", "values": {"valence_offset_eV": 0.15, "conduction_offset_eV": -1.68, "work_of_separation_J_per_m2": 0.43, "shortest_distance_across_A": 2.64, "interface_dipole_eV": 0.43, "alignment": "straddling (type I), with the lower conduction edge in WSe₂ and the higher valence edge in WSe₂"}, "standard_errors": {}, "definitions": {"valence_offset_eV": "The film's valence edge less the substrate's.", "conduction_offset_eV": "The film's conduction edge less the substrate's.", "work_of_separation_J_per_m2": "The energy to part the interface into two relaxed slabs, with the film still strained.", "shortest_distance_across_A": "The shortest distance between an atom of the substrate and one of the film.", "interface_dipole_eV": "How far joining raises the film's levels against the substrate's, from where a common vacuum level puts them."}, "search": ["the learned potential PET-MAD, with D3's dispersion, relaxed 32 placings, and has a work of separation of 0.59 J/m² for this one", "Li₂PdO₂ ends, before relaxing and in one cell of its face, in Li, O at 0.5 Å, Pd at 1.0 Å, O at 1.6 Å", "WSe₂ ends, before relaxing and in one cell of its face, in Se, W at 1.7 Å"], "other_endings": [], "bonding": "shortest distance across 2.64 Å (Se–Li, the film's atom first); contacts within 1.17 times their covalent radii and 0.7 Å of both atoms' shortest: Se–Li 5.1 per nm² at 2.64–2.79 Å", "structure": {"cell_A": [[4.483, 4.945, 0.0], [-7.471, 4.945, 0.0], [0.0, 0.0, 61.44]], "symbols": "Li O Pd O Li Li O Pd O Li Li O Pd O Li Li O Pd O Li Li O Pd O Li Li O Pd O Li Li O Pd O Li Li O Pd O Li Li O Pd O Li Li O Pd O Li Li O Pd O Li Li O Pd O Li Li O Pd O Li Li O Pd O Li Li O Pd O Li Li O Pd O Li Li O Pd O Li Li O Pd O Li Li O Pd O Li Li O Pd O Li Li O Pd O Li Li O Pd O Li Li O Pd O Li Li O Pd O Li Li O Pd O Li Li O Pd O Li Li O Pd O Li Li O Pd O Li Se W Se Se W Se Se W Se Se W Se Se W Se Se W Se Se W Se Se W Se Se W Se Se W Se Se W Se Se W Se Se W Se Se W Se Se W Se Se W Se Se W Se Se W Se Se W Se Se W Se Se W Se Se W Se Se W Se Se W Se", "substrate_atoms": 140, "positions_from_the_learned_potential_A": [[-2.98, 6.11, 6.68], [-1.49, 7.2, 7.11], [-2.98, 8.5, 7.6], [-5.97, 4.85, 8.1], [-1.49, 6.08, 8.67], [-5.97, 4.5, 9.99], [-1.49, 5.76, 10.53], [-2.99, 7.04, 11.04], [-1.49, 8.33, 11.55], [-2.99, 9.58, 12.06], [-1.49, 8.03, 13.44], [-2.99, 9.29, 13.95], [-2.99, 5.63, 14.48], [-1.49, 6.92, 15.0], [-2.99, 8.18, 15.51], [-1.49, 6.63, 16.9], [-2.99, 7.89, 17.41], [-5.98, 4.22, 17.93], [-1.49, 5.51, 18.46], [-2.99, 6.77, 18.97], [-1.49, 5.22, 20.35], [-2.99, 6.48, 20.87], [-1.49, 7.76, 21.39], [-2.99, 9.05, 21.91], [-2.99, 5.36, 22.43], [-2.99, 8.76, 23.81], [-2.99, 5.07, 24.32], [-1.5, 6.36, 24.82], [-2.99, 7.64, 25.33], [-1.5, 8.89, 25.89], [-2.99, 7.32, 27.21], [-1.5, 8.52, 27.78], [-4.49, 4.86, 28.26], [-2.99, 6.16, 28.69], [-1.5, 7.27, 29.24], [0.01, 6.11, 6.68], [-2.98, 2.25, 7.11], [-4.48, 3.56, 7.6], [-2.99, 4.85, 8.1], [1.5, 6.08, 8.67], [-2.98, 4.5, 9.99], [1.5, 5.76, 10.53], [0.0, 7.04, 11.04], [-2.99, 3.38, 11.55], [-4.48, 4.64, 12.06], [-2.99, 3.09, 13.44], [-4.48, 4.35, 13.95], [0.0, 5.63, 14.48], [1.49, 6.92, 15.0], [-4.48, 3.23, 15.51], [1.49, 6.63, 16.9], [-0.0, 7.89, 17.41], [-2.99, 4.22, 17.93], [1.49, 5.51, 18.46], [-0.0, 6.77, 18.97], [1.49, 5.22, 20.35], [-0.0, 6.48, 20.87], [-2.99, 2.82, 21.39], [-4.48, 4.1, 21.91], [-0.0, 5.36, 22.43], [-4.48, 3.81, 23.81], [-0.0, 5.07, 24.32], [1.49, 6.36, 24.82], [-0.0, 7.64, 25.33], [-2.99, 3.94, 25.89], [-0.01, 7.32, 27.2], [-3.0, 3.57, 27.77], [-1.5, 4.87, 28.24], [-0.01, 6.17, 28.68], [-3.0, 2.32, 29.21], [-5.97, 6.11, 6.68], [-4.48, 7.2, 7.11], [1.5, 3.56, 7.6], [2.99, 4.85, 8.1], [-4.48, 6.08, 8.67], [2.99, 4.5, 9.99], [-4.48, 5.76, 10.53], [1.49, 2.1, 11.04], [2.99, 3.38, 11.55], [1.49, 4.64, 12.06], [-4.48, 8.03, 13.44], [1.49, 4.35, 13.95], [-5.98, 5.63, 14.48], [-4.48, 6.92, 15.0], [1.49, 3.23, 15.51], [-4.48, 6.63, 16.9], [1.49, 2.94, 17.41], [2.99, 4.22, 17.93], [-4.48, 5.51, 18.46], [1.49, 1.82, 18.97], [-4.48, 5.22, 20.35], [-5.98, 6.48, 20.87], [-4.48, 7.76, 21.39], [1.49, 4.1, 21.91], [-5.98, 5.36, 22.43], [1.49, 3.81, 23.81], [-5.98, 5.07, 24.32], [-4.48, 6.36, 24.82], [1.49, 2.69, 25.33], [2.99, 3.94, 25.89], [1.5, 2.36, 27.21], [2.98, 3.57, 27.78], [-3.0, 9.81, 28.27], [-5.99, 6.16, 28.71], [-4.49, 7.25, 29.23], [-1.49, 1.16, 6.68], [0.0, 2.25, 7.11], [-1.49, 3.56, 7.6], [0.0, 4.85, 8.1], [0.0, 1.14, 8.67], [0.0, 4.5, 9.99], [0.0, 0.81, 10.53], [-1.49, 2.1, 11.04], [0.0, 3.38, 11.55], [-1.49, 4.64, 12.06], [0.0, 3.09, 13.44], [-1.49, 4.35, 13.95], [2.99, 5.63, 14.48], [0.0, 1.97, 15.0], [-1.49, 3.23, 15.51], [0.0, 1.68, 16.9], [-1.49, 2.94, 17.41], [-0.0, 4.22, 17.93], [0.0, 0.56, 18.46], [-1.49, 1.82, 18.97], [0.0, 0.27, 20.35], [-1.49, 1.53, 20.87], [0.0, 2.82, 21.39], [-1.49, 4.1, 21.91], [2.99, 5.36, 22.43], [-1.49, 3.81, 23.81], [2.99, 5.07, 24.32], [-0.0, 1.41, 24.82], [-1.5, 2.69, 25.33], [-0.01, 3.94, 25.88], [-1.5, 2.37, 27.2], [-0.01, 3.57, 27.76], [1.48, 4.87, 28.25], [-1.51, 1.22, 28.7], [-0.01, 2.32, 29.2], [-0.3, 0.23, 54.76], [-1.89, 8.74, 53.12], [-0.3, 0.23, 51.49], [-1.92, 8.73, 48.15], [-0.33, 0.22, 46.51], [-1.92, 8.73, 44.86], [-0.33, 0.22, 41.65], [-1.92, 8.73, 40.01], [-0.33, 0.22, 38.37], [-1.97, 8.73, 35.04], [4.1, 5.15, 33.4], [-1.96, 8.73, 31.76], [-4.54, 4.35, 54.76], [-3.14, 2.97, 53.12], [-4.53, 4.35, 51.49], [-3.16, 2.97, 48.15], [-4.56, 4.34, 46.51], [-3.17, 2.97, 44.86], [-4.56, 4.34, 41.65], [-3.17, 2.96, 40.01], [-4.56, 4.34, 38.37], [-3.22, 2.96, 35.03], [-4.61, 4.34, 33.4], [-3.21, 2.96, 31.78], [-1.3, 3.53, 54.76], [0.1, 2.15, 53.12], [-1.3, 3.53, 51.49], [0.07, 2.14, 48.15], [-1.32, 3.52, 46.51], [0.07, 2.14, 44.86], [-1.32, 3.52, 41.65], [0.07, 2.14, 40.01], [-1.32, 3.52, 38.37], [0.02, 2.13, 35.03], [-1.37, 3.53, 33.41], [0.03, 2.14, 31.8], [1.94, 2.7, 54.76], [-4.13, 6.27, 53.12], [1.94, 2.7, 51.49], [-4.16, 6.26, 48.15], [1.91, 2.69, 46.51], [-4.16, 6.26, 44.86], [1.91, 2.69, 41.65], [-4.16, 6.26, 40.01], [1.91, 2.69, 38.37], [-4.21, 6.26, 35.04], [1.87, 2.71, 33.42], [-4.21, 6.27, 31.79], [-2.3, 6.82, 54.76], [-0.9, 5.44, 53.12], [-2.29, 6.82, 51.49], [-0.92, 5.44, 48.15], [-2.32, 6.82, 46.51], [-0.92, 5.44, 44.86], [-2.32, 6.81, 41.65], [-0.92, 5.44, 40.01], [-2.32, 6.81, 38.37], [-0.97, 5.44, 35.05], [-2.36, 6.81, 33.41], [-0.97, 5.44, 31.77], [0.94, 6.0, 54.76], [2.34, 4.62, 53.12], [0.95, 6.0, 51.49], [2.31, 4.61, 48.15], [0.92, 5.99, 46.51], [2.31, 4.61, 44.86], [0.92, 5.99, 41.65], [2.31, 4.61, 40.01], [0.92, 5.99, 38.37], [2.27, 4.62, 35.05], [0.87, 5.98, 33.4], [2.27, 4.6, 31.76]], "relaxed_positions_A": [[-2.98, 6.11, 6.68], [-1.49, 7.2, 7.11], [-2.98, 8.5, 7.6], [-5.97, 4.85, 8.1], [-1.49, 6.08, 8.67], [-5.97, 4.5, 9.99], [-1.49, 5.76, 10.53], [-2.99, 7.04, 11.04], [-1.49, 8.33, 11.55], [-2.99, 9.58, 12.06], [-1.49, 8.03, 13.44], [-2.99, 9.29, 13.95], [-2.99, 5.63, 14.48], [-1.49, 6.92, 15.0], [-2.99, 8.18, 15.51], [-1.49, 6.63, 16.9], [-2.99, 7.89, 17.41], [-5.98, 4.22, 17.93], [-1.49, 5.51, 18.46], [-2.99, 6.77, 18.97], [-1.49, 5.22, 20.35], [-2.99, 6.48, 20.87], [-1.49, 7.76, 21.39], [-2.99, 9.05, 21.91], [-2.99, 5.36, 22.43], [-2.99, 8.76, 23.81], [-2.99, 5.07, 24.32], [-1.49, 6.35, 24.83], [-2.99, 7.64, 25.35], [-1.5, 8.89, 25.89], [-2.99, 7.31, 27.22], [-1.5, 8.54, 27.79], [-4.48, 4.88, 28.3], [-2.98, 6.18, 28.77], [-1.49, 7.29, 29.22], [0.01, 6.11, 6.68], [-2.98, 2.25, 7.11], [-4.48, 3.56, 7.6], [-2.99, 4.85, 8.1], [1.5, 6.08, 8.67], [-2.98, 4.5, 9.99], [1.5, 5.76, 10.53], [0.0, 7.04, 11.04], [-2.99, 3.38, 11.55], [-4.48, 4.64, 12.06], [-2.99, 3.09, 13.44], [-4.48, 4.35, 13.95], [0.0, 5.63, 14.48], [1.49, 6.92, 15.0], [-4.48, 3.23, 15.51], [1.49, 6.63, 16.9], [0.0, 7.89, 17.41], [-2.99, 4.22, 17.93], [1.49, 5.51, 18.46], [0.0, 6.77, 18.97], [1.49, 5.22, 20.35], [0.0, 6.48, 20.87], [-2.99, 2.82, 21.39], [-4.48, 4.1, 21.91], [0.0, 5.36, 22.43], [-4.48, 3.81, 23.81], [0.0, 5.07, 24.32], [1.49, 6.35, 24.83], [-0.0, 7.64, 25.35], [-2.99, 3.95, 25.89], [-0.0, 7.32, 27.22], [-2.99, 3.59, 27.78], [-1.49, 4.88, 28.29], [-0.0, 6.18, 28.76], [-2.99, 2.34, 29.2], [-5.97, 6.11, 6.68], [-4.48, 7.2, 7.11], [1.5, 3.56, 7.6], [2.99, 4.85, 8.1], [-4.48, 6.08, 8.67], [2.99, 4.5, 9.99], [-4.48, 5.76, 10.53], [1.49, 2.1, 11.04], [2.99, 3.38, 11.55], [1.49, 4.64, 12.06], [-4.48, 8.03, 13.44], [1.49, 4.35, 13.95], [-5.98, 5.63, 14.48], [-4.48, 6.92, 15.0], [1.49, 3.23, 15.51], [-4.48, 6.63, 16.9], [1.49, 2.94, 17.41], [2.99, 4.22, 17.93], [-4.48, 5.51, 18.46], [1.49, 1.82, 18.97], [-4.48, 5.22, 20.35], [-5.98, 6.48, 20.87], [-4.48, 7.76, 21.39], [1.49, 4.1, 21.91], [-5.98, 5.36, 22.43], [1.49, 3.81, 23.81], [-5.98, 5.07, 24.32], [-4.48, 6.35, 24.83], [1.49, 2.69, 25.35], [2.99, 3.95, 25.89], [1.5, 2.36, 27.22], [2.99, 3.59, 27.79], [-2.99, 9.83, 28.31], [-5.98, 6.18, 28.78], [-4.48, 7.28, 29.22], [-1.49, 1.16, 6.68], [0.0, 2.25, 7.11], [-1.49, 3.56, 7.6], [0.0, 4.85, 8.1], [0.0, 1.14, 8.67], [0.0, 4.5, 9.99], [0.0, 0.81, 10.53], [-1.49, 2.1, 11.04], [0.0, 3.38, 11.55], [-1.49, 4.64, 12.06], [0.0, 3.09, 13.44], [-1.49, 4.35, 13.95], [2.99, 5.63, 14.48], [0.0, 1.97, 15.0], [-1.49, 3.23, 15.51], [0.0, 1.68, 16.9], [-1.49, 2.94, 17.41], [0.0, 4.22, 17.93], [0.0, 0.56, 18.46], [-1.49, 1.82, 18.97], [0.0, 0.27, 20.35], [-1.49, 1.53, 20.87], [0.0, 2.82, 21.39], [-1.49, 4.1, 21.91], [2.99, 5.36, 22.43], [-1.49, 3.81, 23.81], [2.99, 5.07, 24.32], [-0.0, 1.41, 24.83], [-1.49, 2.69, 25.35], [-0.0, 3.95, 25.89], [-1.5, 2.36, 27.22], [-0.0, 3.59, 27.78], [1.49, 4.88, 28.3], [-1.5, 1.23, 28.77], [-0.01, 2.34, 29.19], [-0.32, 0.24, 54.71], [-1.91, 8.75, 53.07], [-0.32, 0.24, 51.44], [-1.94, 8.74, 48.1], [-0.35, 0.23, 46.45], [-1.94, 8.74, 44.81], [-0.35, 0.23, 41.6], [-1.94, 8.74, 39.96], [-0.35, 0.23, 38.32], [-1.97, 8.74, 35.07], [4.1, 5.16, 33.43], [-1.97, 8.73, 31.78], [-4.55, 4.36, 54.71], [-3.16, 2.98, 53.07], [-4.55, 4.36, 51.44], [-3.18, 2.97, 48.1], [-4.58, 4.35, 46.45], [-3.18, 2.97, 44.81], [-4.58, 4.35, 41.6], [-3.18, 2.97, 39.96], [-4.58, 4.35, 38.32], [-3.22, 2.97, 35.07], [-4.62, 4.35, 33.43], [-3.21, 2.97, 31.81], [-1.32, 3.53, 54.71], [0.08, 2.16, 53.07], [-1.31, 3.53, 51.44], [0.05, 2.15, 48.1], [-1.34, 3.53, 46.45], [0.05, 2.15, 44.81], [-1.34, 3.53, 41.6], [0.05, 2.15, 39.96], [-1.34, 3.53, 38.32], [0.02, 2.14, 35.07], [-1.38, 3.53, 33.44], [0.02, 2.15, 31.82], [1.92, 2.71, 54.71], [-4.15, 6.28, 53.07], [1.92, 2.71, 51.44], [-4.18, 6.27, 48.1], [1.9, 2.7, 46.45], [-4.18, 6.27, 44.81], [1.9, 2.7, 41.6], [-4.18, 6.27, 39.96], [1.9, 2.7, 38.32], [-4.21, 6.26, 35.08], [1.87, 2.71, 33.45], [-4.21, 6.27, 31.81], [-2.31, 6.83, 54.71], [-0.91, 5.45, 53.07], [-2.31, 6.83, 51.44], [-0.94, 5.45, 48.1], [-2.34, 6.82, 46.45], [-0.94, 5.45, 44.81], [-2.34, 6.82, 41.6], [-0.94, 5.44, 39.96], [-2.34, 6.82, 38.32], [-0.97, 5.44, 35.09], [-2.36, 6.81, 33.44], [-0.97, 5.44, 31.79], [0.92, 6.01, 54.71], [2.32, 4.63, 53.07], [0.93, 6.01, 51.44], [2.3, 4.62, 48.1], [0.9, 6.0, 46.45], [2.3, 4.62, 44.81], [0.9, 6.0, 41.6], [2.3, 4.62, 39.96], [0.9, 6.0, 38.32], [2.27, 4.62, 35.08], [0.87, 5.98, 33.44], [2.26, 4.61, 31.78]], "largest_force_eV_per_A": 0.01}, "run_times": ["structure search with the learned potential PET-MAD and D3 (212 atoms): 324 s on 16 vCPUs (AMD EPYC).", "r²SCAN+rVV10 potentials and edges of a bulk crystal in our DFT code, 2 runs (5 to 6 atoms): 6 to 11 s each on 16 vCPUs (AMD EPYC, Intel Xeon).", "HSE06 band edges of a bulk crystal in our DFT code, 2 runs (5 to 6 atoms): 6 to 15 s each on 16 vCPUs (AMD EPYC).", "r²SCAN+rVV10 relaxation of a slab in our DFT code, 3 runs (72 to 212 atoms): 59 to 932 s each on 16 vCPUs (AMD EPYC).", "r²SCAN+rVV10 single point of a slab in our DFT code, 3 runs (72 to 212 atoms): 82 to 560 s each on 16 vCPUs (AMD EPYC)."]}